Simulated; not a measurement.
{"formula": "La4Si7", "space_group": "C2/m", "property": "plasma frequency and Fermi velocity", "method": {"name": "r²SCAN", "program": "The DFT code and BoltzTraP2 26.3.1", "known_error": "In our tests on 28 metals, its plasma frequencies missed the measured ones by 13% in the median and were mostly too high, most of all in the magnets Fe and FeSn, at 1.7 and 2.6 times the measured."}, "notes": ["BoltzTraP2 interpolated the bands from 2289 irreducible k-points. The sums over the Fermi surface are at 300 K, without spin–orbit coupling. The plasma frequency is Drude's, unscreened. All electrons are taken to have one mean free path λ, which isn't calculated. Correlations that make electrons heavier are left out."], "values": {"plasma_frequency_eV": 3.11, "rms_fermi_velocity_1e5_m_per_s": 4.34, "resistivity_times_mean_free_path_1e-16_ohm_m2": 23.9, "lowest_plasma_frequency_eV": 2.07, "highest_plasma_frequency_eV": 3.77, "resistivity_times_mean_free_path_along_best_axis_1e-16_ohm_m2": 16.5, "resistivity_times_mean_free_path_along_worst_axis_1e-16_ohm_m2": 46.9}, "structure": {"cell": {"a": 8.727, "b": 8.434, "c": 13.946, "beta": 91.57}, "sites": [["La", "4i", 0.1298, 0, 0.1252], ["La", "4i", 0.3706, 0, 0.8751], ["La", "8j", 0.139, 0.2461, 0.3702], ["Si", "4i", 0.113, 0, 0.7114], ["Si", "4i", 0.1241, 0, 0.5424], ["Si", "4i", 0.3877, 0, 0.2991], ["Si", "8j", 0.118, 0.2555, 0.7912], ["Si", "8j", 0.1232, 0.2488, 0.9603]], "relaxed_in": "r²SCAN", "starting_structure": "a guess, made by putting other elements into another crystal's structure, and relaxing or resizing it with learned potentials"}, "ground_state": {"method": "r²SCAN", "program": "dft", "energy_above_hull_meV_per_atom": 21, "magnetic_order": "none"}, "notes_on_the_results": {"notes": ["The plasma frequency is 3.77 eV along b, 3.24 along a and 2.07 along c, with a root mean square of 3.11. On their own k-mesh, these sums have 0.46 states per eV and atom at the Fermi level.", "The resistivity times λ is 16.5 × 10⁻¹⁶ Ω m² along b, 22.8 along a and 46.9 along c, with a harmonic mean of 23.9.", "The remaining notes are on the crystal's structure and ground state.", "Another structure of this formula, one built by analogy with a form of La₄Ge₇, in space group C222_1, lies 19 meV per atom below the crystal."]}, "run_times": {"this_property": ["r²SCAN single point with band energies, 10 runs (22 atoms, 100 k-points): from 19 s (bands at 46 k-points) to 2.0 min (bands at 1,145 k-points) on 16 vCPUs (AMD EPYC), summing to 12 min.", "BoltzTraP2, band interpolation and Boltzmann transport, 5 runs (22 atoms, 8 bands): from 2 s (46 irreducible k-points) to 21 s (2,289 irreducible k-points) on 4 vCPUs (Intel Xeon), summing to 32 s.", "Together these used 3.2 vCPU-hours."]}}